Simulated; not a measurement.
{"formula": "Ba5SiAt4", "space_group": "I4/m", "property": "orbital make-up of the electronic states", "method": {"name": "r²SCAN+rVV10, with Löwdin's projections of the states", "program": "our DFT code", "known_error": "In our tests on 61 crystals, our DFT code and VASP agreed within 0.05 eV on a centre and 1 point on a share nine times in ten, but another choice of orbitals often changes a share by 10 to 60% of itself, and typically moves a centre by 0.1 eV, or by 0.3 for an early metal's d and 0.7 for a metal's p."}, "notes": ["Our DFT code projects the states on free atoms' orbitals, made orthogonal by Löwdin's method, and our own script averages over energy, so counts and shares are approximate.", "A shell's centre is the mean energy of the middle 80% of its filled states, over all its element's atoms, and its marks are the means around their 10% and 90% points. Its count includes its share of the bonds, so a formally empty shell has one too.", "Energies are from the Fermi level, and states are counted down to −17 eV. A shell may have gaps between its marks, so its centre is a mean and needn't be a level. Weight in a distant band can pull a mark far out, and the centre too.", "Densities of states are of both spins, and are converged to about 5%, except beside narrow peaks and in dips. Those at the Fermi level are averaged over about 0.1 eV, so beside a steep edge they take in its tail.", "The rest of the states lies in shells that aren't named, such as most elements' outer s, or in no orbital, as between the atoms. Most metals' empty p shells aren't projected on, so their neighbours' counts and shares take in part of that weight.", "The empty d shell of Ba is projected on for the shares, and not for the counts.", "The d shell of Ba is wide enough to take in part of the neighbours' states, so its weight at the Fermi level can be too high.", "These states are calculated without spin–orbit coupling, which would split At 6p and Ba 5p.", "The remaining notes are on the crystal's structure and ground state.", "Nearly all the compounds of At from which the hull is built are copies of like elements' compounds, so a missing competing phase is likelier than usual.", "Spin–orbit coupling, left out unless a result names it, is strong in At. In our r²SCAN tests it raised four astatides' formation energies by 0.2 eV per At atom, lowered KAtF₄'s by as much, and narrowed the astatides' gaps by up to 0.9 eV."], "values": {"filled_shells": {"Ba 5p": {"electrons_per_atom": 5.9, "centre_eV": -15.02, "lower_mark_eV": -15.2, "upper_mark_eV": -14.8}, "Si 3p": {"electrons_per_atom": 4.4, "centre_eV": -1.28, "lower_mark_eV": -2.1, "upper_mark_eV": -1.1}, "At 6p": {"electrons_per_atom": 5.7, "centre_eV": -5.21, "lower_mark_eV": -5.8, "upper_mark_eV": -4.8}}, "states_at_the_fermi_level_per_eV_per_atom": 0.52, "mean_states_per_eV_per_atom_in_ranges_from_the_fermi_level": {"−1.5 to 0 eV": 0.48, "−0.3 to 0 eV": 0.39, "0 to 0.3 eV": 0.71, "0 to 1.5 eV": 0.92}, "shares_at_the_fermi_level_percent": {"Ba 5d": 83, "At 6p": 3, "Si 3p": 2, "the rest": 12}, "states_at_the_fermi_level_per_eV_per_atom_of_its_element": {"Ba 5d": 0.87, "Si 3p": 0.12, "At 6p": 0.038}}, "structure": {"cell": {"a": 11.245, "c": 7.04}, "sites": [["Ba", "2a", 0, 0, 0], ["Ba", "8h", 0.2338, 0.4017, 0], ["Si", "2b", 0, 0, 0.5], ["At", "8h", 0.0877, 0.6885, 0]], "relaxed_in": "r²SCAN+rVV10", "starting_structure": "a guess, made by putting other elements into another crystal's structure, with its cell estimated from like compounds, by learned potentials and a fit to DFT's volumes"}, "ground_state": {"method": "r²SCAN+rVV10", "program": "our DFT code", "energy_above_hull_meV_per_atom": 0, "magnetic_order": "none"}, "notes_on_the_results": {"notes": ["Within 1.5 eV of the Fermi level the density of states, per eV and atom and averaged over about 0.1 eV, is highest (1.73) at −1.25 eV. It stays above half of that from −1.38 to −1.12 eV. Within 1.5 eV of the Fermi level it is lowest (0.008) at −0.85 eV."]}, "run_times": {"this_property": ["Our DFT code, r²SCAN+rVV10 single point with density of states, 2 runs (10 atoms, 6×6×6 k-mesh, 11×11×11 k-mesh for the density of states): 66 to 82 s each on 16 vCPUs.", "Of these, the runs added for the analysis of the shells (methods run: r²SCAN+rVV10) used 22 vCPU-minutes.", "Of these, the runs added for the analysis of the Fermi level (methods run: r²SCAN+rVV10) used 18 vCPU-minutes.", "A calculation may also rest on runs that weren't added for it."]}}